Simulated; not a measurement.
{"series": "Ordered monolayers: R–SO₃H → RSO₃* + ½ H₂; bare Au(111); 3.92 molecules per nm²", "what_changes": "the tail", "about": "These values are gathered from the members' own records, and the series may have further members that aren't given here. A pair of members is compared in the methods that have both. The methods disagree on it if two put it in opposite orders, each by more than any stated margin, and it's otherwise too close to tell if one is within that margin. Signs are counted likewise. A percentage is null where the mean size is within the margin. Agreement between methods doesn't show that they're right.", "quantities": [{"quantity": "the energy of the equation, per molecule, in eV", "methods_and_checks": ["Plane-wave PAW DFT in VASP 6.6.1, at 0 K with no vibrations. rev-vdW-DF2 relaxed the structures, and r²SCAN+rVV10, optB88-vdW and BEEF-vdW are single points on those. These calculations missed our marks against measured monolayers, as their changes of work function are off by 69 to 87%, mostly too negative, and their energies are unchecked. A second, harder search of 55 random layers found a packing over 0.1 eV lower for 3 of them, by up to 0.3 eV (16%). It moved their changes of work function, which depend strongly on the packing, by about 0.14 eV (12%) on average, and by up to 1.6 eV."], "members": [{"member": "R = butyl", "rev-vdW-DF2": -0.37, "r²SCAN+rVV10": -0.55, "optB88-vdW": -0.6, "BEEF-vdW": 0.01}, {"member": "R = phenyl", "rev-vdW-DF2": -0.4, "r²SCAN+rVV10": -0.6, "optB88-vdW": -0.61, "BEEF-vdW": -0.03}, {"member": "R = octyl", "rev-vdW-DF2": -0.68, "r²SCAN+rVV10": -0.84, "optB88-vdW": -1.04, "BEEF-vdW": -0.27}, {"member": "R = dodecyl", "rev-vdW-DF2": -0.98, "r²SCAN+rVV10": -1.16, "optB88-vdW": -1.49, "BEEF-vdW": -0.46}, {"member": "R = octadecyl", "rev-vdW-DF2": -1.51, "r²SCAN+rVV10": -1.69, "optB88-vdW": -2.23, "BEEF-vdW": -0.83}], "agreement": {"margin": 0.1, "all methods": {"on_each_member's_sign": {"agree": 3, "disagree": 0, "too_close_to_tell": 2}, "on_each_pair's_order": {"agree": 9, "disagree": 0, "too_close_to_tell": 1}}, "r²SCAN+rVV10 against rev-vdW-DF2": {"on_each_member's_sign": {"agree": 5, "disagree": 0}, "on_each_pair's_order": {"agree": 9, "disagree": 0, "too_close_to_tell": 1}, "mean_difference": -0.18, "mean_absolute_difference_as_percent_of_the_mean_size": 22.8, "mean_absolute_difference_in_changes_between_members_as_percent_of_their_mean_size": 2.8}, "optB88-vdW against rev-vdW-DF2": {"on_each_member's_sign": {"agree": 5, "disagree": 0}, "on_each_pair's_order": {"agree": 9, "disagree": 0, "too_close_to_tell": 1}, "mean_difference": -0.406, "mean_absolute_difference_as_percent_of_the_mean_size": 51.5, "mean_absolute_difference_in_changes_between_members_as_percent_of_their_mean_size": 45.5}, "BEEF-vdW against rev-vdW-DF2": {"on_each_member's_sign": {"agree": 3, "disagree": 0, "too_close_to_tell": 2}, "on_each_pair's_order": {"agree": 9, "disagree": 0, "too_close_to_tell": 1}, "mean_difference": 0.472, "mean_absolute_difference_as_percent_of_the_mean_size": 59.9, "mean_absolute_difference_in_changes_between_members_as_percent_of_their_mean_size": 26.6}}}, {"quantity": "the change of work function, in eV", "methods_and_checks": ["Plane-wave PAW DFT in VASP 6.6.1, at 0 K with no vibrations. rev-vdW-DF2 relaxed the structures, and r²SCAN+rVV10, optB88-vdW and BEEF-vdW are single points on those. These calculations missed our marks against measured monolayers, as their changes of work function are off by 69 to 87%, mostly too negative, and their energies are unchecked. A second, harder search of 55 random layers found a packing over 0.1 eV lower for 3 of them, by up to 0.3 eV (16%). It moved their changes of work function, which depend strongly on the packing, by about 0.14 eV (12%) on average, and by up to 1.6 eV."], "members": [{"member": "R = butyl", "rev-vdW-DF2": -0.3, "r²SCAN+rVV10": -0.14, "optB88-vdW": -0.25, "BEEF-vdW": -0.06}, {"member": "R = phenyl", "rev-vdW-DF2": -1.54, "r²SCAN+rVV10": -1.42, "optB88-vdW": -1.52, "BEEF-vdW": -1.29}, {"member": "R = octyl", "rev-vdW-DF2": -0.22, "r²SCAN+rVV10": -0.06, "optB88-vdW": -0.19, "BEEF-vdW": 0.04}, {"member": "R = dodecyl", "rev-vdW-DF2": -0.16, "r²SCAN+rVV10": -0.01, "optB88-vdW": -0.13, "BEEF-vdW": 0.09}, {"member": "R = octadecyl", "rev-vdW-DF2": -0.12, "r²SCAN+rVV10": 0.04, "optB88-vdW": -0.07, "BEEF-vdW": 0.13}], "agreement": {"margin": 0.3, "all methods": {"on_each_member's_sign": {"agree": 1, "disagree": 0, "too_close_to_tell": 4}, "on_each_pair's_order": {"agree": 4, "disagree": 0, "too_close_to_tell": 6}}, "r²SCAN+rVV10 against rev-vdW-DF2": {"on_each_member's_sign": {"agree": 1, "disagree": 0, "too_close_to_tell": 4}, "on_each_pair's_order": {"agree": 4, "disagree": 0, "too_close_to_tell": 6}, "mean_difference": 0.15, "mean_absolute_difference_as_percent_of_the_mean_size": 32.1, "mean_absolute_difference_in_changes_between_members_as_percent_of_their_mean_size": 3.0}, "optB88-vdW against rev-vdW-DF2": {"on_each_member's_sign": {"agree": 1, "disagree": 0, "too_close_to_tell": 4}, "on_each_pair's_order": {"agree": 4, "disagree": 0, "too_close_to_tell": 6}, "mean_difference": 0.036, "mean_absolute_difference_as_percent_of_the_mean_size": 7.7, "mean_absolute_difference_in_changes_between_members_as_percent_of_their_mean_size": 2.7}, "BEEF-vdW against rev-vdW-DF2": {"on_each_member's_sign": {"agree": 1, "disagree": 0, "too_close_to_tell": 4}, "on_each_pair's_order": {"agree": 4, "disagree": 0, "too_close_to_tell": 6}, "mean_difference": 0.25, "mean_absolute_difference_as_percent_of_the_mean_size": 53.4, "mean_absolute_difference_in_changes_between_members_as_percent_of_their_mean_size": 1.3}}}]}